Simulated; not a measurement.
{"formula": "K2RuTe3O12", "space_group": "R-3m", "property": "magnetic ground state among collinear orders", "method": {"name": "r²SCAN", "program": "dft", "known_error": "On insulators without a U in our tests, it told rightly whether a magnet has a net moment or is an antiferromagnet in 124 of 135, missed measured ordered moments by 0.4 μB on average, and gave an order to 9 of 22 that really have none. Its competing phases and elements may have used any of our builds. Put on one zero, their energies agreed within 0.13 meV per atom in nine of ten, but about one magnetic run in fifty ended in another state."}, "notes": ["The moments are spins alone, and a site's is that within a sphere whose radius is about 0.4 of its atom's shortest bond. That holds only a third to three quarters of a 4d or 5d ion's spin.", "A label such as O2 counts that element's sites, in the structure's order.", "The values with spin–orbit coupling rest on a further run, with no atom moved and the spins started along c. All the others leave it out.", "The magnetic orders were compared without spin–orbit coupling, which is strong on Ru, and can change which is lowest."], "caution": "Some of these results are doubtful; see the notes after them.", "structure": {"cell": {"a": 7.216, "c": 17.121}, "sites": [["K", "6c", 0, 0, 0.3699], ["Ru", "3a", 0, 0, 0], ["Te", "9d", 0.5, 0, 0.5], ["O", "18h", 0.1312, 0.8688, 0.1903], ["O", "18h", 0.1356, 0.8644, 0.9414]], "relaxed_in": "r²SCAN", "starting_structure": "a guess, made by putting other elements into another crystal's structure, and relaxing or resizing it with learned potentials"}, "values": {"magnetic_order": "antiferromagnetic", "kind_of_order_is_decided_in_this_method": true, "net_moment_μB_per_formula_unit": 0.0, "site_moments_μB": {"Ru": [1.14, -1.14], "O2": [0.06, -0.06]}, "with_spin_orbit": {"sizes_of_spin_moments_μB": {"Ru": 1.14}}, "without_it_on_the_same_k_points": {"sizes_of_spin_moments_μB": {"Ru": 1.14}}, "list_of_orders": [{"order": "the ground state's order (spins opposed in all of the Ru–Ru pairs at 7.07 Å)", "energy_meV_per_magnetic_atom": -18.3}, {"order": "spins opposed in 2/3 of the Ru–Ru pairs at 7.07 Å", "energy_meV_per_magnetic_atom": -12.8}, {"order": "spins opposed in 1/3 of the Ru–Ru pairs at 7.07 Å", "energy_meV_per_magnetic_atom": -7.0}, {"order": "parallel spins", "energy_meV_per_magnetic_atom": 0}]}, "ground_state": {"method": "r²SCAN", "program": "dft", "energy_above_hull_meV_per_atom": 0}, "notes_on_the_results": {"notes": ["By their coarse meshes of k-points, the list's energies can be several meV off.", "Spins are opposed in all of the Ru–Ru pairs at 7.07 Å and in none at 7.22 Å. The spins form alternating (001) layers, 5.7 Å apart. With its spins parallel, the net moment is 2.00 μB per formula unit, which counts the spin outside the spheres too.", "This is the lowest state found from five collinear starts. The list's distances and energies, per Ru, are from rougher runs with fewer k-points, on the structure relaxed from parallel spins. With the full k-points, and relaxed only where that promised a gain, this state lies 18.3 meV per Ru below parallel spins. Relaxing this order promised next to no gain, so its structure is the one to which the parallel start relaxed. The list leaves out the state without moments, which lies at +682.", "Without a U, the gap in r²SCAN of a compound with moments on an open d shell can be several times too narrow."]}}